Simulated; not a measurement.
{"property": "nucleation of a metal on a surface: a small cluster, flat against heaped", "metal": "W", "atoms": 4, "substrate": "α-cristobalite SiO₂(101) with 4.9 single silanols per nm²", "series": ["W clusters on α-cristobalite SiO₂(101) with 4.9 single silanols per nm², by the number of atoms", "Clusters of 4 atoms on α-cristobalite SiO₂(101) with 4.9 single silanols per nm², by the metal", "Clusters of 4 W atoms, by the substrate"], "slab": "The slab was cut from the bulk crystal, with two sheets of tetrahedra. Its lowest layers are held at the bulk's places, and their cut bonds are capped with H. Its top was annealed with the learned potential PET-MAD-S 1.6, and r²SCAN+rVV10 then chose among several forms. Its cell has 112 atoms.", "method": "Plane-wave PAW DFT, with a dipole correction, a 2×2 k-mesh and 0.03 eV of Gaussian smearing, from which the energies are extrapolated to none. r²SCAN+rVV10 (cutoff 570 eV) chose the structures. PBEsol (510 eV) and rev-vdW-DF2 (510 eV) relaxed those again wherever they give a value, with no wider search. All are on r²SCAN+rVV10's lattice. HSE06+D3(BJ) (510 eV) gives single points on r²SCAN+rVV10's structures. In the DFT code each final energy had a search for lower electronic states with collinear spins, which doesn't try every magnetic order. There is no spin–orbit, zero-point or thermal term, and no vibrations were calculated. The free atom is in each method's lowest state, which needn't be the real atom's.", "search": "The learned potentials PET-MAD-S v1.6.0 and PET-OMat-S v1.0.0 (with D3) and a third one relaxed 542 random, grown and altered starts, some of them as deep as the lone adatom, and any that split or came within 4.3 Å of its periodic image was dropped. r²SCAN+rVV10 at 450 eV on a 1×1 k-mesh shifted off Γ began to relax 29 of their low structures, and went on with 9, of which 4 had the full settings. A potential also chose some of the relaxations' steps, but every structure here ends on DFT's own forces (at most 0.06 eV/Å, or 0.08 in the other relaxed methods). rev-vdW-DF2's values for the lone adatom are from another structure, which another search had chosen, and which is 0.19 eV lower in that method. The lone adatom was relaxed from a structure that another search had found.", "definitions": "A cluster is heaped if an atom sits on top of others, or stands over 1.2 Å above one and clearly further from the slab, so an upright one counts. Any other is called flat, and can be tilted, puckered or even three-dimensional. Either may be a saddle. One under which a bond of the slab has parted counts apart, as reacted. Reactions, alloying and defects weren't searched for. But for their difference, the energies are of the lower of flat and heaped, and a positive binding is a gain.", "known_errors": "This method missed our own marks against measurements. In r²SCAN+rVV10, dimers' binding on metals had a median error of 47% (0.09 eV; always guessing the measured median gives 34%), too strong in 6 of 14, with the right sign in 10 of 11 changes over 0.1 eV. Lone atoms' binding, nearly all on metals, had a median error of 26% (0.53 eV; always guessing the measured median gives 15%), too strong in 21 of 26, with the right sign in 48 of 62 changes over 0.1 eV. Whether the flat cluster of six is the lower gave the observed wetting in 50 of 59 pairs, and wrongly said 'wets' in 9 and 'does not wet' in 0, while guessing that metals alone are wetted gets 50. No nitride, silica or passivated face was among these. A search of twice the effort from another seed, on 25 random pairs of this sort, ended over 0.1 eV lower for 8 of 129 structures and as much higher for 1 (by at most 1.2 eV, or 11% of that one's binding against free atoms). It found 6 forms that the first hadn't, and missed 3. With a denser mesh (and a metal one layer thicker) or a wider sheet, the binding per atom of 12 clusters of four against free atoms moved by at most 0.09 eV (2%). Heaped less flat moved by at most 0.11 eV (10% of its mean size), but for one case whose new search missed the lowest heap, by 2.0 eV.", "doubts": ["Some of these results are doubtful; see the notes after them."], "energies_eV": {"heaped less flat, for the whole cluster (positive if flat is lower)": {"r²SCAN+rVV10": 0.24, "PBEsol": 0.32, "HSE06+D3(BJ)": 0.28}, "binding per atom, against lone adatoms": {"r²SCAN+rVV10": 3.47, "HSE06+D3(BJ)": 3.3}, "binding of the last atom, against a lone adatom": {"r²SCAN+rVV10": 5.43}, "energy per atom over the bulk metal": {"r²SCAN+rVV10": 4.39, "PBEsol": 4.29}, "binding per atom, against free atoms": {"r²SCAN+rVV10": 3.96, "PBEsol": 4.85, "HSE06+D3(BJ)": 3.75}, "binding against two clusters, of 2 and 2 atoms": {"r²SCAN+rVV10": 5.67, "HSE06+D3(BJ)": 5.34}}, "agreement_on_the_sign": {"heaped less flat, for the whole cluster (positive if flat is lower)": "all 3 methods agree", "binding per atom, against lone adatoms": "all 2 methods agree"}, "changes_of_form": ["In rev-vdW-DF2 the flat cluster reacted with the surface."], "reacted_over_the_lowest_intact_in_r²SCAN+rVV10_eV": -2.56, "structures_in_r²SCAN+rVV10": {"surface_cell_ang": [[12.86, 0.0], [-2.05, 12.69]], "flat": {"shape": "planar", "raised_atoms": 0, "distances_between_neighbours_ang": [2.28, 2.3, 2.32, 2.33, 2.9, 3.34], "each_atom's_nearest_in_the_slab_ang": ["O 2.43, O 2.76", "O 2.31", "O 2.20, Si 2.43", "O 2.19"], "heights_over_the_clean_slab's_highest_atom_but_H_ang": [0.62, 1.28, 1.36, 0.71], "largest_move_of_a_slab_atom_but_H_ang": 0.97, "bader_charge_e": 0.77, "atoms'_Hirshfeld_moments_muB": [0.6, 0.0, 0.0, -0.6], "moment_of_the_cell_muB": 0.0, "highest_filled_and_lowest_empty_level_on_the_mesh_from_the_vacuum_eV": [-3.81, -2.88], "binding_within_the_cluster_lifted_off_and_frozen_eV": 12.84, "binding_of_that_frozen_cluster_to_the_slab_eV": 2.99, "distance_to_its_periodic_image_ang": 10.1, "atoms_from_its_middle_ang": ["W -1.37 0.45 -0.37", "W 0.55 1.58 0.29", "W -0.57 -1.57 0.37", "W 1.38 -0.47 -0.29"], "nearest_slab_atoms_ang": ["O 1.10 -0.86 -2.42", "O -1.43 -3.05 -1.00", "O 1.36 3.23 -1.11", "Si -0.38 -1.81 -2.04", "O -3.72 0.79 -0.87", "O -1.55 -0.88 -2.78", "H 2.19 3.64 -0.81", "H -4.18 -0.03 -0.67", "H -1.16 -3.99 -1.08", "O -2.63 2.43 -2.37", "H -3.20 -2.72 -0.98", "H 4.47 0.21 -0.65", "Si 2.04 -0.03 -3.42", "Si -3.89 1.43 -2.40", "Si 1.34 2.86 -2.75"]}, "heaped": {"shape": "three-dimensional", "raised_atoms": 2, "distances_between_neighbours_ang": [2.33, 2.36, 2.36, 2.4, 2.46, 2.56], "each_atom's_nearest_in_the_slab_ang": ["H 2.71", "O 2.35, O 2.52", "O 2.30", "O 4.33"], "heights_over_the_clean_slab's_highest_atom_but_H_ang": [2.5, 1.14, 1.26, 2.97], "largest_move_of_a_slab_atom_but_H_ang": 0.64, "bader_charge_e": 0.21, "atoms'_Hirshfeld_moments_muB": [-0.2, 0.1, 0.1, 0.1], "moment_of_the_cell_muB": 0.0, "highest_filled_and_lowest_empty_level_on_the_mesh_from_the_vacuum_eV": [-3.71, -2.91], "binding_within_the_cluster_lifted_off_and_frozen_eV": 13.26, "binding_of_that_frozen_cluster_to_the_slab_eV": 2.34, "distance_to_its_periodic_image_ang": 10.6, "atoms_from_its_middle_ang": ["W -0.62 1.19 0.53", "W -1.07 -0.66 -0.83", "W 1.25 0.44 -0.71", "W 0.45 -0.97 1.00"], "nearest_slab_atoms_ang": ["O 2.91 0.40 -2.29", "O -2.66 -2.09 -1.79", "O -1.36 -0.75 -3.33", "H -0.77 2.89 -1.57", "H 3.83 0.53 -2.00", "H -3.39 -2.53 -1.34", "H 1.79 3.47 -1.52", "Si -2.67 -1.71 -3.39"]}, "reacted": {"shape": "three-dimensional", "distances_between_neighbours_ang": [2.3, 2.33, 2.41, 2.48, 2.49, 2.59], "each_atom's_nearest_in_the_slab_ang": ["H 1.96", "H 1.86, O 2.47", "O 2.03", "O 2.27"], "heights_over_the_clean_slab's_highest_atom_but_H_ang": [3.04, 1.61, 1.09, 0.97], "slab_bonds_parted": {"H–O": 1}, "largest_move_of_a_slab_atom_but_H_ang": 0.64, "bader_charge_e": 1.26, "atoms'_Hirshfeld_moments_muB": [0.0, 0.0, 0.0, 0.0], "moment_of_the_cell_muB": 0.0, "highest_filled_and_lowest_empty_level_on_the_mesh_from_the_vacuum_eV": [-3.77, -2.8], "distance_to_its_periodic_image_ang": 10.5, "atoms_from_its_middle_ang": ["W -0.31 0.24 1.36", "W 0.62 -1.31 -0.07", "W 1.04 1.01 -0.58", "W -1.36 0.05 -0.71"], "nearest_slab_atoms_ang": ["H 0.52 -1.48 1.78", "O 1.89 2.21 -1.98", "O -3.45 -0.26 -1.52", "O 0.13 -3.30 -1.43", "O -2.11 1.12 -3.00", "H -0.73 -3.63 -1.12", "H -4.15 -0.77 -1.11", "Si 1.83 1.67 -3.49", "O 1.55 -2.01 -3.04", "Si -3.47 0.24 -3.10"]}}, "states_in_HSE06+D3(BJ)": {"flat": {"moment_of_the_cell_muB": 0.0, "highest_filled_and_lowest_empty_level_on_the_mesh_from_the_vacuum_eV": [-3.93, -2.56]}, "heaped": {"moment_of_the_cell_muB": 0.0, "highest_filled_and_lowest_empty_level_on_the_mesh_from_the_vacuum_eV": [-3.78, -2.65]}, "clean slab": {"band_edges_from_the_vacuum_on_a_2x2_mesh_through_Gamma_eV": [-9.17, -1.4]}, "D3's_part_of_heaped_less_flat_which_can_jump_with_coordination_eV": 0.48}, "lone_adatom": {"binding_against_the_free_atom_eV": {"r²SCAN+rVV10": 0.49, "rev-vdW-DF2": 0.6, "HSE06+D3(BJ)": 0.45}, "in_r²SCAN+rVV10": {"each_atom's_nearest_in_the_slab_ang": ["O 2.43, H 2.44, O 2.74"], "heights_over_the_clean_slab's_highest_atom_but_H_ang": [0.82], "largest_move_of_a_slab_atom_but_H_ang": 0.34, "bader_charge_e": 0.17, "atoms'_Hirshfeld_moments_muB": [5.3], "moment_of_the_cell_muB": 6.0, "highest_filled_and_lowest_empty_level_on_the_mesh_from_the_vacuum_eV": [-3.68, -2.03]}}, "free_atom's_unpaired_electrons": {"r²SCAN+rVV10": 6.0, "PBEsol": 6.0, "rev-vdW-DF2": 6.0, "HSE06+D3(BJ)": 6.0}, "bulk_metal_cohesive_energy_eV": {"r²SCAN+rVV10": 8.35, "PBEsol": 9.14, "rev-vdW-DF2": 8.73}, "clean_slab_in_r²SCAN+rVV10": {"band_edges_from_the_vacuum_on_a_2x2_mesh_through_Gamma_eV": [-8.31, -1.59]}, "other_runs": "Those of the lone adatom, the clean slab and the other references are in this pair's record of two atoms, and each smaller cluster's in its own.", "notes_on_the_results": {"doubts": ["Under the flat cluster of 3, a slab atom over 4.5 Å away moved by 1.5 Å, so its energy may include a change of the surface itself.", "Under the flat cluster, a slab atom over 4.5 Å away moved by 1.7 Å, so its energy may include a change of the surface itself.", "Under the heaped cluster, a slab atom over 4.5 Å away moved by 1.5 Å, so its energy may include a change of the surface itself.", "With 1, 2, 3 and 4 W a reacted structure lies lower in r²SCAN+rVV10, so the intact ones that the energies use are only metastable.", "The program questioned the state or energy of the lone adatom in HSE06+D3(BJ) (dispersion_reference_change)."]}, "run_times": ["relaxations with a learned potential, and not DFT, 5 runs (116 atoms): 1 to 28 s each on one shared H100.", "search for a cluster's structures on the learned potential PET-MAD-S v1.6.0 (116 atoms): 987 s on 8 vCPUs (AMD EPYC).", "search for a cluster's structures on the learned potential PET-OMat-S v1.0.0 (116 atoms): 946 s on 8 vCPUs (AMD EPYC).", "r²SCAN+rVV10 points of a first look at a cluster, in the DFT code, 11 runs (116 atoms): 210 to 662 s each on 8 vCPUs (AMD EPYC, Intel Xeon).", "r²SCAN+rVV10 points of a first look at a cluster (first steps chosen on PET-OMat-S v1.0.0, corrected to them), in the DFT code, 5 runs (116 atoms): 193 to 1,071 s each on 8 vCPUs (AMD EPYC, Intel Xeon).", "r²SCAN+rVV10 points of a first look at a cluster (first steps chosen on PET-MAD-S v1.6.0, corrected to them), in the DFT code, 3 runs (116 atoms): 321 to 479 s each on 8 vCPUs (AMD EPYC).", "r²SCAN+rVV10 points that relax a cluster, in the DFT code, 6 runs (116 atoms): 112 to 360 s each on 8 vCPUs (AMD EPYC).", "r²SCAN+rVV10 points that relax a cluster (first steps chosen on PET-MAD-S v1.6.0, corrected to them), in the DFT code (116 atoms): 377 s on 8 vCPUs (AMD EPYC).", "r²SCAN+rVV10 points that relax a cluster, with the search for lower states, in the DFT code, 3 runs (116 atoms): 491 to 960 s each on 16 vCPUs (AMD EPYC).", "search for a cluster's structures at the lone adatom's depth, on the learned potential PET-MAD-S v1.6.0 (116 atoms): 588 s on 16 vCPUs (AMD EPYC).", "search for a cluster's structures at the lone adatom's depth, on the learned potential PET-OMat-S v1.0.0 (116 atoms): 212 s on 16 vCPUs (Intel Xeon).", "r²SCAN+rVV10 points of a first look at a cluster (first steps chosen on PET-MAD-S v1.6.0, corrected to them), in the DFT code, 5 runs (116 atoms): 30 to 60 s each on one H100.", "r²SCAN+rVV10 points of a first look at a cluster (first steps chosen on PET-OMat-S v1.0.0, corrected to them), in the DFT code, 5 runs (116 atoms): 25 to 37 s each on one H100.", "r²SCAN+rVV10 points that relax a cluster (first steps chosen on PET-MAD-S v1.6.0, corrected to them), in the DFT code (116 atoms): 29 s on one H100.", "r²SCAN+rVV10 points that relax a cluster (first steps chosen on PET-OMat-S v1.0.0, corrected to them), in the DFT code (116 atoms): 54 s on one H100.", "r²SCAN+rVV10 points that relax a cluster, with the search for lower states (first steps chosen on PET-MAD-S v1.6.0, corrected to them), in the DFT code (116 atoms): 69 s on one H100.", "PBEsol points that relax a cluster, with the search for lower states, in the DFT code, 2 runs (116 atoms): 280 to 285 s each on 16 vCPUs (AMD EPYC).", "rev-vdW-DF2 points that relax a cluster, with the search for lower states, in the DFT code, 3 runs (116 atoms): 278 to 773 s each on 16 vCPUs (AMD EPYC).", "HSE06+D3(BJ) single point of a cluster on its slab, with the search for lower states, in the DFT code, 2 runs (116 atoms): 54 to 122 s each on one H200.", "r²SCAN+rVV10 single points of a cluster lifted off its slab, with the search for lower states, in the DFT code, 2 runs (4 atoms): 118 to 143 s each on 8 vCPUs (AMD EPYC).", "r²SCAN+rVV10 points that relax a cluster, with the search for lower states, in the DFT code (116 atoms): 38 s on one H100."]}